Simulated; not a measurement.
{"material": "P6₃/mmc GaSe(0001) on P-3m1 SrMg₂Bi₂(0001)", "family": "junctions of semiconductors and insulators", "design": {"substrate": "SrMg2Bi2", "film": "GaSe P6_3/mmc", "fit": 1}, "method": "One abrupt interface between two stoichiometric slabs in vacuum, at 0 K, with the film strained to the substrate. Indices are on the axes of each space group's standard setting. Each crystal was relaxed beforehand in r²SCAN+rVV10 in VASP. The learned potential PET-MAD ranked its faces and endings, and with D3 chose the arrangement, and but for magnetic metals and some other magnets set the film's thinning and inner displacements and each slab's far face, which DFT holds as they are. r²SCAN+rVV10 in our DFT code (PAW, 480 eV, dipole correction) relaxed up to 6 Å on each side of the interface, and the same atoms of each slab alone, for up to three pairs of endings. The values are those of the pair with the highest work of separation less the cost of its two cuts, which is the potential's less what the bare slabs gain in DFT. Band edges are those of the unstrained bulk crystals in HSE06, plus any spin–orbit shift, lined up by the atoms' potentials in each slab's middle, and followed to the interface along any field there. The spin–orbit shifts of SrMg₂Bi₂ are HSE06's own, on that build. They're how far the whole zone's edges move, against the mean potential, when the coupling is turned on. The spin–orbit shifts of GaSe are from r²SCAN in VASP.", "check_against_measurements": {"summary": "The valence offsets were compared with published measurements on 103 pairs, whatever face was measured, and the conduction offsets on 40, many of them derived from measured gaps. They were 0.91 and 0.93 eV off (root mean square). Half of the valence offsets were within 0.38 eV, but 19 missed by over 1 eV, and the worst by 3.9 eV. Sorted afterwards, those with a face that is said to be made neutral by a partly filled plane, or with a warning of a field, did no better than predicting no change, and those with a gap of over 6 eV were about 1.2 eV off. The work and the dipole are unchecked. About a fifth of the library was added after this comparison: most of its magnets, ordered alloys and semimetals, every crystal of over 24 atoms, and those with Pr, Nd or a noble gas.", "properties": {"valence offset": {"bar": "missed, with a mean error in a change of 0.92 eV, against a bar of 0.35 and 1.76 for predicting no change", "least_change_taken_as_resolved": "0.95 eV"}, "conduction offset": {"bar": "missed, with a mean error in a change of 0.70 eV, against a bar of 0.35 and 1.42 for predicting no change", "least_change_taken_as_resolved": "0.95 eV"}}}, "warnings": ["Nothing tests how far the two crystals would react in time, or whether this interface could be grown. Other faces, endings or oxygen contents can give very different values."], "caution": "Some of these results are doubtful; see the notes after them.", "substrate": {"formula": "SrMg2Bi2", "space_group": "P-3m1", "lattice_lengths_A": [4.796, 4.796, 7.939], "face": "(0001)", "cells_in_the_ending": 1, "outer_planes_before_relaxing": "Mg, Bi at 1.0 Å, Sr at 3.0 Å", "on_the_relaxed_bare_face": "each element's outermost atom lies at a depth of 0.0 Å for Mg, 0.6 Å for Bi and 2.7 Å for Sr", "hse06_gap_eV": 0.48, "r2scan_rvv10_gap_without_spin_orbit_coupling_eV": 1.14, "spin_orbit_coupling_included": true, "bare_ionisation_energy_eV": 3.39, "bare_electron_affinity_eV": 2.91}, "film": {"formula": "GaSe", "space_group": "P6_3/mmc", "lattice_lengths_A": [3.757, 3.757, 16.024], "face": "(0001)", "cells_in_the_ending": 1, "outer_planes_before_relaxing": "Se, Ga at 1.2 Å", "on_the_relaxed_bare_face": "each element's outermost atom lies at a depth of 0.0 Å for Se and 1.2 Å for Ga", "note": "The lattice lengths are the unstrained crystal's, and the bare levels the strained film's.", "hse06_gap_eV": 1.79, "r2scan_rvv10_gap_without_spin_orbit_coupling_eV": 1.41, "spin_orbit_coupling_included": true, "bare_ionisation_energy_eV": 5.32, "bare_electron_affinity_eV": 3.52}, "fit": "7 cells of GaSe(0001) on 4 of SrMg₂Bi₂(0001), with [1-540] along [11-20], in 79.7 Å² and 144 atoms; the film is strained by −3.5% and −3.5% in the plane and +2.4% along its normal", "values": {"valence_offset_eV": null, "conduction_offset_eV": null, "work_of_separation_J_per_m2": 0.27, "shortest_distance_across_A": 3.03, "interface_dipole_eV": null, "alignment": null}, "standard_errors": {"valence_offset_eV": null, "conduction_offset_eV": null, "interface_dipole_eV": null}, "definitions": {"valence_offset_eV": "The film's valence edge less the substrate's.", "conduction_offset_eV": "The film's conduction edge less the substrate's.", "work_of_separation_J_per_m2": "The energy to part the interface into two relaxed slabs, with the film still strained.", "shortest_distance_across_A": "The shortest distance between an atom of the substrate and one of the film.", "interface_dipole_eV": "How far joining raises the film's levels against the substrate's, from where a common vacuum level puts them.", "standard_errors": "Rough allowances for tied endings, a field in a slab, charge in r²SCAN's bands or a semimetal's gap on the k-mesh. They aren't statistical, and leave out the method's own error."}, "search": ["the learned potential PET-MAD, with D3's dispersion, relaxed 32 placings, and has a work of separation of 0.36 J/m² for this one", "SrMg₂Bi₂ ends, before relaxing and in one cell of its face, in Mg, Bi at 1.0 Å, Sr at 3.0 Å", "GaSe ends, before relaxing and in one cell of its face, in Se, Ga at 1.2 Å"], "other_endings": [], "bonding": "shortest distance across 3.03 Å (Se–Mg, the film's atom first); contacts within 1.17 times their covalent radii and 0.7 Å of both atoms' shortest: Se–Mg 1.3 per nm² at 3.03 Å", "structure": {"cell_A": [[9.592, 0.0, 0.0], [-4.796, 8.307, 0.0], [0.0, 0.0, 60.48]], "symbols": "Mg Bi Sr Bi Mg Mg Bi Sr Bi Mg Mg Bi Sr Bi Mg Mg Bi Sr Bi Mg Mg Bi Sr Bi Mg Mg Bi Sr Bi Mg Mg Bi Sr Bi Mg Mg Bi Sr Bi Mg Mg Bi Sr Bi Mg Mg Bi Sr Bi Mg Mg Bi Sr Bi Mg Mg Bi Sr Bi Mg Se Ga Ga Se Se Ga Ga Se Se Ga Ga Se Se Ga Ga Se Se Ga Ga Se Se Ga Ga Se Se Ga Ga Se Se Ga Ga Se Se Ga Ga Se Se Ga Ga Se Se Ga Ga Se Se Ga Ga Se Se Ga Ga Se Se Ga Ga Se Se Ga Ga Se Se Ga Ga Se Se Ga Ga Se Se Ga Ga Se Se Ga Ga Se Se Ga Ga Se Se Ga Ga Se", "substrate_atoms": 60, "positions_from_the_learned_potential_A": [[2.4, 1.39, 7.4], [-0.0, 2.77, 7.97], [0.0, 0.0, 10.1], [2.4, 1.38, 12.13], [-0.0, 2.77, 13.09], [2.4, 1.38, 15.08], [-0.0, 2.77, 16.04], [0.0, 0.0, 18.05], [2.4, 1.38, 20.07], [-0.0, 2.77, 21.03], [2.4, 1.38, 23.02], [-0.0, 2.77, 23.98], [4.79, 8.3, 26.02], [2.38, 1.35, 28.03], [0.04, 2.82, 28.8], [-0.0, 5.54, 7.4], [-2.4, 6.92, 7.97], [-2.39, 4.16, 10.1], [-0.0, 5.54, 12.13], [-2.4, 6.92, 13.09], [-0.0, 5.54, 15.08], [-2.4, 6.92, 16.04], [7.19, 4.15, 18.05], [-0.0, 5.54, 20.07], [-2.4, 6.92, 21.03], [-0.0, 5.54, 23.02], [-2.4, 6.92, 23.98], [-2.4, 4.18, 26.02], [-0.0, 5.56, 27.98], [-2.38, 6.87, 28.9], [7.19, 1.39, 7.4], [4.8, 2.77, 7.97], [4.8, 0.0, 10.1], [7.19, 1.38, 12.13], [4.8, 2.77, 13.09], [7.19, 1.38, 15.08], [4.8, 2.77, 16.04], [4.8, -0.0, 18.05], [7.19, 1.38, 20.07], [4.8, 2.77, 21.03], [7.19, 1.38, 23.02], [4.8, 2.77, 23.98], [4.8, 0.01, 26.03], [7.21, 1.4, 28.02], [4.78, 2.76, 28.7], [4.79, 5.54, 7.4], [2.4, 6.92, 7.97], [2.4, 4.16, 10.1], [4.8, 5.54, 12.13], [2.4, 6.92, 13.09], [4.8, 5.54, 15.08], [2.4, 6.92, 16.04], [2.4, 4.15, 18.05], [4.8, 5.54, 20.07], [2.4, 6.92, 21.03], [4.8, 5.54, 23.02], [2.4, 6.92, 23.98], [2.4, 4.15, 26.04], [4.78, 5.56, 28.05], [2.34, 6.96, 28.84], [0.66, 4.01, 53.08], [-0.03, 5.98, 51.86], [-0.03, 5.99, 49.43], [0.66, 4.01, 48.21], [-0.02, 5.98, 44.88], [0.66, 4.01, 43.66], [0.66, 4.01, 41.23], [-0.02, 5.98, 40.01], [0.66, 4.01, 36.67], [-0.02, 5.98, 35.44], [-0.01, 5.96, 32.97], [0.67, 3.96, 31.77], [-2.08, 6.38, 53.08], [2.03, 0.05, 51.86], [2.03, 0.05, 49.43], [-2.08, 6.38, 48.21], [2.03, 0.05, 44.88], [-2.08, 6.38, 43.66], [-2.08, 6.38, 41.23], [2.03, 0.05, 40.01], [-2.08, 6.38, 36.67], [2.03, 0.05, 35.47], [2.03, 0.07, 33.03], [-2.11, 6.39, 31.78], [6.82, 2.82, 53.08], [6.14, 4.8, 51.86], [6.14, 4.8, 49.43], [6.82, 2.82, 48.21], [6.14, 4.8, 44.88], [6.83, 2.82, 43.66], [6.83, 2.82, 41.23], [6.14, 4.8, 40.01], [6.83, 2.82, 36.67], [6.14, 4.8, 35.47], [6.12, 4.78, 33.03], [6.82, 2.83, 31.79], [-0.03, 0.45, 53.08], [-0.71, 2.42, 51.86], [-0.71, 2.43, 49.43], [-0.03, 0.45, 48.21], [-0.71, 2.42, 44.88], [-0.02, 0.45, 43.66], [-0.02, 0.45, 41.23], [-0.71, 2.42, 40.01], [-0.02, 0.45, 36.67], [-0.71, 2.42, 35.47], [-0.71, 2.41, 33.03], [-0.02, 0.43, 31.79], [4.08, 5.19, 53.08], [3.4, 7.17, 51.86], [3.4, 7.17, 49.43], [4.08, 5.19, 48.21], [3.4, 7.17, 44.88], [4.09, 5.19, 43.66], [4.09, 5.19, 41.23], [3.4, 7.17, 40.01], [4.09, 5.19, 36.67], [3.41, 7.18, 35.47], [3.41, 7.17, 33.05], [4.06, 5.18, 31.82], [3.4, 1.63, 53.08], [2.71, 3.61, 51.86], [2.71, 3.61, 49.43], [3.4, 1.63, 48.21], [2.72, 3.61, 44.88], [3.4, 1.63, 43.66], [3.4, 1.63, 41.23], [2.72, 3.61, 40.01], [3.4, 1.63, 36.67], [2.71, 3.61, 35.48], [2.72, 3.59, 33.06], [3.44, 1.64, 31.81], [1.34, 7.57, 53.08], [5.45, 1.24, 51.86], [5.45, 1.24, 49.43], [1.34, 7.57, 48.21], [5.46, 1.24, 44.88], [1.35, 7.57, 43.66], [1.35, 7.57, 41.23], [5.46, 1.24, 40.01], [1.35, 7.57, 36.67], [5.47, 1.23, 35.46], [5.48, 1.24, 33.03], [1.38, 7.55, 31.76]], "relaxed_positions_A": [[2.4, 1.39, 7.4], [-0.0, 2.77, 7.97], [0.0, 0.0, 10.1], [2.4, 1.38, 12.13], [0.0, 2.77, 13.09], [2.4, 1.38, 15.08], [0.0, 2.77, 16.04], [0.0, 0.0, 18.05], [2.4, 1.38, 20.07], [0.0, 2.77, 21.03], [2.4, 1.38, 23.02], [0.0, 2.77, 23.98], [4.8, 8.3, 25.98], [2.38, 1.35, 28.1], [0.02, 2.8, 28.77], [-0.0, 5.54, 7.4], [-2.4, 6.92, 7.97], [-2.39, 4.16, 10.1], [0.0, 5.54, 12.13], [-2.4, 6.92, 13.09], [0.0, 5.54, 15.08], [-2.4, 6.92, 16.04], [7.19, 4.15, 18.05], [0.0, 5.54, 20.07], [-2.4, 6.92, 21.03], [0.0, 5.54, 23.02], [-2.4, 6.92, 23.98], [-2.4, 4.17, 25.98], [-0.0, 5.56, 28.06], [-2.39, 6.89, 28.87], [7.19, 1.39, 7.4], [4.8, 2.77, 7.97], [4.8, 0.0, 10.1], [7.19, 1.38, 12.13], [4.8, 2.77, 13.09], [7.19, 1.38, 15.08], [4.8, 2.77, 16.04], [4.8, 0.0, 18.05], [7.19, 1.38, 20.07], [4.8, 2.77, 21.03], [7.19, 1.38, 23.02], [4.8, 2.77, 23.98], [4.79, -0.0, 25.98], [7.21, 1.4, 28.11], [4.78, 2.76, 28.69], [4.79, 5.54, 7.4], [2.4, 6.92, 7.97], [2.4, 4.16, 10.1], [4.8, 5.54, 12.13], [2.4, 6.92, 13.09], [4.8, 5.54, 15.08], [2.4, 6.92, 16.04], [2.4, 4.15, 18.05], [4.8, 5.54, 20.07], [2.4, 6.92, 21.03], [4.8, 5.54, 23.02], [2.4, 6.92, 23.98], [2.39, 4.15, 25.99], [4.79, 5.56, 28.11], [2.37, 6.95, 28.79], [0.66, 4.0, 53.13], [-0.02, 5.98, 51.91], [-0.02, 5.98, 49.48], [0.66, 4.0, 48.26], [-0.02, 5.98, 44.92], [0.66, 4.0, 43.7], [0.67, 4.0, 41.27], [-0.02, 5.98, 40.05], [0.67, 4.0, 36.72], [-0.02, 5.97, 35.49], [-0.01, 5.97, 33.03], [0.68, 3.96, 31.84], [-2.08, 6.37, 53.13], [2.03, 0.04, 51.91], [2.03, 0.04, 49.48], [-2.08, 6.37, 48.26], [2.03, 0.04, 44.92], [-2.08, 6.37, 43.7], [-2.07, 6.37, 41.27], [2.04, 0.04, 40.05], [-2.07, 6.37, 36.72], [2.04, 0.04, 35.5], [2.02, 0.06, 33.07], [-2.09, 6.38, 31.84], [6.83, 2.81, 53.13], [6.14, 4.79, 51.91], [6.14, 4.79, 49.48], [6.83, 2.81, 48.26], [6.15, 4.79, 44.92], [6.83, 2.81, 43.7], [6.83, 2.81, 41.27], [6.15, 4.79, 40.05], [6.83, 2.81, 36.72], [6.15, 4.8, 35.51], [6.13, 4.78, 33.08], [6.83, 2.82, 31.85], [-0.02, 0.44, 53.13], [-0.71, 2.42, 51.91], [-0.71, 2.42, 49.48], [-0.02, 0.44, 48.26], [-0.71, 2.42, 44.92], [-0.02, 0.44, 43.7], [-0.02, 0.44, 41.27], [-0.7, 2.42, 40.05], [-0.02, 0.44, 36.72], [-0.71, 2.41, 35.5], [-0.71, 2.4, 33.08], [-0.02, 0.43, 31.83], [4.09, 5.19, 53.13], [3.4, 7.16, 51.91], [3.4, 7.16, 49.48], [4.09, 5.19, 48.26], [3.41, 7.16, 44.92], [4.09, 5.18, 43.7], [4.09, 5.18, 41.27], [3.41, 7.16, 40.05], [4.09, 5.18, 36.72], [3.41, 7.17, 35.51], [3.42, 7.17, 33.09], [4.07, 5.18, 31.88], [3.4, 1.63, 53.13], [2.72, 3.6, 51.91], [2.72, 3.6, 49.48], [3.4, 1.63, 48.26], [2.72, 3.6, 44.92], [3.41, 1.62, 43.7], [3.41, 1.62, 41.27], [2.72, 3.6, 40.05], [3.41, 1.62, 36.72], [2.72, 3.6, 35.52], [2.72, 3.59, 33.1], [3.43, 1.63, 31.87], [1.35, 7.56, 53.13], [5.46, 1.23, 51.91], [5.46, 1.23, 49.48], [1.35, 7.56, 48.26], [5.46, 1.23, 44.92], [1.35, 7.56, 43.7], [1.35, 7.56, 41.27], [5.46, 1.23, 40.05], [1.35, 7.56, 36.72], [5.47, 1.23, 35.51], [5.48, 1.23, 33.08], [1.37, 7.56, 31.82]], "largest_force_eV_per_A": 0.054}, "notes_on_the_results": {"warnings": ["The comparison with measurements had no search of the whole zone, and took every spin–orbit shift from r²SCAN, so it doesn't test how the edges of SrMg₂Bi₂ are found here."], "why_null": "Values of valence_offset_eV, conduction_offset_eV, interface_dipole_eV and alignment that aren't known to be sound are left out."}, "run_times": ["structure search with the learned potential PET-MAD and D3 (144 atoms): 243 s on 16 vCPUs (Intel Xeon).", "r²SCAN+rVV10 potentials and edges of a bulk crystal in our DFT code, 2 runs (5 to 8 atoms): 5 to 7 s each on 16 vCPUs (AMD EPYC, Intel Xeon).", "HSE06 band edges of a bulk crystal in our DFT code, 2 runs (5 to 8 atoms): 7 to 10 s each on 16 vCPUs (AMD EPYC).", "r²SCAN+rVV10 relaxation of a slab in our DFT code, 3 runs (60 to 144 atoms): 71 to 375 s each on 16 vCPUs (AMD EPYC, Intel Xeon).", "r²SCAN+rVV10 single point of a slab in our DFT code (144 atoms): 180 s on 60 vCPUs (AMD EPYC).", "r²SCAN+rVV10 single point of a slab in our DFT code, 2 runs (60 to 84 atoms): 59 to 142 s each on 16 vCPUs (AMD EPYC).", "HSE06 band edges of SrMg₂Bi₂, at listed points and over the zone, in our DFT code (5 atoms): 22 s on 16 vCPUs (Intel Xeon).", "HSE06 band edges of SrMg₂Bi₂ over the zone, without and with spin–orbit coupling, each started from r²SCAN, in our DFT code (5 atoms): 219 s on 16 vCPUs (Intel Xeon).", "HSE06 band edges of GaSe, at listed points and over the zone, in our DFT code (8 atoms): 13 s on 16 vCPUs (AMD EPYC)."]}